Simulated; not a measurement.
{"title": "Diffusion of Na through hexagonal VN, as an interstitial", "series": ["Guests in hexagonal VN, between the sites", "Na in conducting nitrides, between the sites"], "method": "Plane-wave PAW DFT in our DFT code, in a neutral periodic cell of the ideal crystal, of fixed size, at 0 K, with no zero-point energy or spin–orbit coupling. The learned potential PET-OMat-S 1.0 proposed starting structures, and gives none of the values. r²SCAN relaxed them with quicker settings: a 2×2×2 k-mesh, a smearing of 0.2 eV, coarser grids, larger cores for a host's late metals, and plane waves that fade out around 390 eV. r²SCAN's energies are single points at those structures, on a 6×6×6 mesh (interpolated from a coarser one) with that cutoff at 510 eV and a search for lower electronic and magnetic states, and are extrapolated from a smearing of 0.1 eV to none. PBEsol, RPBE and optB86b-vdW gave single points on the coarse mesh, with spin only where r²SCAN has moments and with those structures stretched to each one's own lattice, and take r²SCAN's correction for the mesh.", "search": "The potential found 4 forms and tried 15 paths between them. r²SCAN then made 8 relaxations, screened the saddles that could matter by single points, and made 2 climbing-image elastic bands, from bent starts. No saddle's vibrations were calculated. The search lets the guest push out a host atom that stays near, but adds no other defect to the ideal crystal. This is diffusion through the perfect lattice, while in a real film grain boundaries are often much faster.", "definitions": "The migration barrier is the highest saddle of the lowest path found on which the guest can travel without end, over the defect's lowest form. The highest saddle over the guest's own element is the solution energy plus the barrier. The guest comes from body-centred cubic Na. A relaxation volume is by how much the defect would swell the crystal at a fixed shape (which the bulk modulus also assumes), and directions are on the conventional cell's three axes.", "known_errors": "Interstitials' barriers in compounds haven't been checked against measurements. In tests, a final mesh 1.6 times as dense moved 9 barriers by 0.01 eV on average (0.4% of their size, and 0.03 eV at most), and 21 vacancies' formation energies by 0.03 eV on average (1.4% of their size, and 0.13 eV at most). Cells of twice the size moved 14 barriers by 0.09 eV on average (3.0% of their size, and 0.39 eV at most), and 12 vacancies' formation energies by 0.07 eV on average (2.3% of their size, and 0.29 eV at most). VASP in our DFT code's place moved 7 barriers by 0.01 eV on average (0.3% of their size, and 0.02 eV at most), and 4 vacancies' formation energies by 0.01 eV on average (0.3% of their size, and 0.02 eV at most). The search can miss a lower path or form. Of 53 routes that a test searched again, twice as hard and with other potentials, 4 ended with a saddle or a resting form over 0.1 eV lower, and 2 with one that much higher, by up to 23% of the barrier. ", "doubts": ["Some of these results are doubtful; see the notes after them."], "host": {"name": "hexagonal VN", "structure": "WC type", "space_group": "P-6m2 (187)", "r²SCAN lattice constants, Å": [2.728, 2.728, 2.633], "r²SCAN bulk modulus, GPa": 359, "supercell": "128 sites, at least 10.53 Å from their images", "formation energy, eV per atom": {"r²SCAN": -1.35, "PBEsol": -1.38, "RPBE": -0.97, "optB86b-vdW": -1.37}, "r²SCAN mean Bader charges, e": {"V": 1.49, "N": -1.49}, "r²SCAN chemical potentials, in eV from the pure elements'": {"V-rich": {"V": 0.0, "N": -2.71}, "N-rich": {"V": -2.71, "N": 0.0}}}, "values": {"migration barrier, eV": {"r²SCAN": 0.74, "PBEsol": 0.39, "RPBE": 0.46, "optB86b-vdW": 0.45}, "solution energy, eV": {"r²SCAN": 11.39, "PBEsol": 11.93, "RPBE": 11.55, "optB86b-vdW": 11.5}, "highest saddle over the guest's own element, eV": {"r²SCAN": 12.14, "PBEsol": 12.32, "RPBE": 12.01, "optB86b-vdW": 11.95}, "directions": "That barrier is for travel along [0 0 1] or any equivalent.", "migration barrier in all three dimensions, eV": {"r²SCAN": 0.93, "PBEsol": 1.2, "RPBE": 0.91, "optB86b-vdW": 1.1}, "agreement": "r²SCAN, PBEsol, RPBE and optB86b-vdW put the migration barrier from 0.39 to 0.74 eV, a spread of 47% of r²SCAN's value."}, "rates": {"about": "Each is log₁₀ of a rate in s⁻¹, as ν exp(−E/kT) with that functional's energy. ν is 4.8 THz, the frequency in a sine-shaped well of the limiting hop's r²SCAN height, length and mass. That leaves out the entropy and the number of equivalent hops, which can add two or more decades, and an error of 0.1 eV is 0.75 decades at 400 °C.", "one interstitial's passages over the highest saddle": {"100 °C": {"r²SCAN": 2.6, "PBEsol": 7.4, "RPBE": 6.5, "optB86b-vdW": 6.6}, "400 °C": {"r²SCAN": 7.1, "PBEsol": 9.8, "RPBE": 9.2, "optB86b-vdW": 9.3}, "800 °C": {"r²SCAN": 9.2, "PBEsol": 10.9, "RPBE": 10.5, "optB86b-vdW": 10.6}}}, "the lowest form, in r²SCAN": {"form": "The guest lies off the sites, 1.57 Å from the nearest.", "guest's nearest atoms' distances, Å": {"V": [1.95, 1.95, 1.95], "N": [2.11, 2.11, 2.11, 2.12, 2.12, 2.12]}, "guest's Bader charge, e": 0.77, "guest's Bader volume, Å³": 4.4, "guest's moment, μB": 0.04, "relaxation volume, Å³": 14.5, "atoms around the guest (x y z from it, Å)": "V 0.00 1.95 0.01; V -1.69 -0.98 0.01; V 1.69 -0.98 0.01; N -1.42 0.82 -1.34; N 1.42 0.82 -1.34; N 0.00 -1.64 -1.34; N -1.42 0.82 1.35; N 1.42 0.82 1.35; N 0.00 -1.64 1.35; V 0.00 1.59 -2.63; V -1.37 -0.79 -2.63; V 1.37 -0.79 -2.63; V 0.00 1.59 2.64; V -1.37 -0.79 2.64; V 1.37 -0.79 2.64; V -2.75 1.59 0.01; V 2.75 1.59 0.01; V 0.00 -3.18 0.01"}, "the highest saddle, in r²SCAN": {"on a hop in which": "the guest moves 2.62 Å", "guest's nearest atoms' distances, Å": {"N": [1.83, 1.83, 1.83], "V": [2.19, 2.19, 2.19, 2.19, 2.19, 2.19]}, "guest's Bader charge, e": 0.67, "guest's Bader volume, Å³": 4.3, "guest's moment, μB": 0.0, "relaxation volume, Å³": 15.0, "atoms around the guest (x y z from it, Å)": "N -1.58 0.91 0.00; N 1.58 0.91 0.00; N 0.00 -1.83 0.00; V 0.00 1.69 -1.38; V 1.47 -0.85 -1.38; V 0.00 1.69 1.39; V -1.47 -0.85 -1.38; V 1.47 -0.85 1.38; V -1.47 -0.85 1.39; N -1.38 0.80 -2.64; N 1.38 0.80 -2.64; N 0.00 -1.59 -2.64; N -1.38 0.80 2.64; N 1.38 0.80 2.64; N 0.00 -1.59 2.64; N 2.76 -1.59 0.00; N 0.00 3.18 0.00; N -2.76 -1.59 0.00; V -2.77 1.60 -1.33; V -2.77 1.60 1.33; V 2.78 1.60 -1.33; V 0.00 -3.20 -1.33"}, "path": {"about": "Energies here are r²SCAN's with the quicker settings, over form A, which is the lowest with the final ones. These hops can be repeated without end, and each round advances the guest by 2.63 Å along [0 0 1] on average.", "forms": {"A": {"energy, eV": 0.0, "form": "The guest lies off the sites, 1.57 Å from the nearest."}}, "hops": [{"from": "A", "to": "A", "in which": "the guest moves 2.62 Å", "top, eV": 0.74}]}, "notes_on_the_results": {"doubts": ["The final run for another saddle fell 0.19 eV into another electronic or magnetic state, and the atoms weren't relaxed again."]}, "run_times": ["r²SCAN relaxation of the perfect supercell, in our DFT code (128 atoms): 50 s on 16 vCPUs (AMD EPYC).", "r²SCAN single points at the full cutoff, on the fine mesh with a search for lower electronic states, and on the coarse mesh, in our DFT code (128 atoms): 379 s on 32 vCPUs (AMD EPYC).", "single points in PBEsol, RPBE, optB86b-vdW, in our DFT code (128 atoms): 97 s on 8 vCPUs (AMD EPYC).", "relaxations of a reference crystal or molecule in each functional, in our DFT code, 8 runs (1 to 2 atoms): 7 to 26 s each on 8 vCPUs (AMD EPYC).", "a search for forms and paths with the learned potential PET-OMat-S 1.0, which only proposes structures (129 atoms): 498 s on 8 vCPUs (Intel Xeon).", "a stretch of the search for the lowest path, which is many r²SCAN relaxations and elastic bands, in our DFT code (129 atoms): 104 s on one H100.", "r²SCAN single points at the full cutoff, on the fine mesh with a search for lower electronic states, and on the coarse mesh, in our DFT code, 3 runs (129 atoms): 51 to 72 s each on one H100.", "single points in PBEsol, RPBE, optB86b-vdW, in our DFT code (129 atoms): 60 s on one H100."]}